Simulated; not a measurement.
{"material": "I4/mmm WSi₂(001) on R-3c TeO₃(01-12)", "family": "metals on semiconductors and insulators", "design": {"substrate": "TeO3", "film": "WSi2", "fit": 1}, "method": "One abrupt interface between two stoichiometric slabs in vacuum, at 0 K, with the film strained to the substrate. Indices are on the axes of each space group's standard setting. Each crystal was relaxed beforehand in r²SCAN+rVV10 in VASP. The learned potential PET-MAD ranked its faces and endings, and with D3 chose the arrangement, and but for magnetic metals and some other magnets set the film's thinning and inner displacements and each slab's far face, which DFT holds as they are. r²SCAN+rVV10 in our DFT code (PAW, 480 eV, dipole correction) relaxed up to 6 Å on each side of the interface, and the same atoms of each slab alone, for up to three pairs of endings. The values are those of the pair with the highest work of separation less the cost of its two cuts, which is the potential's less what the bare slabs gain in DFT. Band edges are those of the unstrained bulk crystals in HSE06, plus any spin–orbit shift from r²SCAN in VASP, lined up by the atoms' potentials in each slab's middle, and followed to the interface along any field there.", "check_against_measurements": {"summary": "The barriers were compared with published measurements on 249 pairs, whatever face was measured and with a pair's two barriers related by its measured gap, and were 0.45 eV off for electrons and 0.53 for holes (root mean square), with the largest misses on wide gaps. Their differences between two substrates under one metal beat predicting none, though for electrons only narrowly without the gaps of over 5 eV, but those between two metals on one substrate didn't: they were 0.44 eV off against 0.38, though 70% of those measured at 0.2 eV or more had the right sign. The works were compared with those of 62 pairs, mostly from liquid drops on ceramics or glass and then raised by 28% (the median by which the solid metals' calculated surface energies exceed their liquids' measured surface tensions), and were 0.76 J/m² too high on average, most of all on nitrides, SiC and diamond, and their differences were worse than predicting none (1.04 against 0.54 J/m²). The dipole is unchecked. Where two metals' barriers were calculated to differ by 0.65 eV or more, the measured difference was typically a third of that, so a ranking of metals is the calculation's, and may not hold in real contacts. The 25 electron barriers that were calculated at 0.6 eV or less, with 1.5 eV or more for holes, were 0.5 eV too low on average. About a fifth of the library was added after this comparison: most of its magnets, ordered alloys and semimetals, every crystal of over 24 atoms, and those with Pr, Nd or a noble gas. Eleven electron barriers with those metals, seven of them Cr's, were then 0.77 eV off, or 0.43 without Cr on BN, which was 2.2 eV too low. Three more were stopped unfinished.", "properties": {"electron barrier": {"bar": "missed, with an error in a change of substrate of 0.63 eV, against a bar of 0.40 and 1.31 for predicting no change", "least_change_taken_as_resolved": "0.65 eV"}, "hole barrier": {"bar": "missed, with an error in a change of substrate of 0.80 eV, against a bar of 0.40 and 1.71 for predicting no change", "least_change_taken_as_resolved": "0.8 eV"}}, "failed": {"a barrier's change between two metals on one substrate": "an error of 0.44 eV, against a bar of 0.40 and 0.38 for predicting no change", "work of separation": "an error in a change of 1.04 J/m², against a bar of 0.45 and 0.54 for predicting no change"}}, "known_limit": "Against measurements of liquid metals on crystals with a gap, this method's works of separation did worse than predicting no change. They are those of ideal, clean faces, and can be many times the measured ones, above all on diamond, SiC and nitrides. Our DFT code often warns that a k-mesh, which is shifted off Γ, lacks the crystal's symmetry. For 107 bulk crystals with that warning, the HSE06 gaps were within 0.1 eV of VASP's. Its effect on the slabs is untested.", "warnings": ["Nothing tests how far the two crystals would react in time, or whether this interface could be grown. Other faces, endings or oxygen contents can give very different values."], "caution": "Some of these results are doubtful; see the notes after them.", "substrate": {"formula": "TeO3", "space_group": "R-3c", "lattice_lengths_A": [4.883, 4.883, 13.041], "face": "(01-12)", "cells_in_the_ending": 1, "outer_planes_before_relaxing": "O, O₂ at 1.3 Å, Te₂ at 1.8 Å, O₂ at 2.3 Å (the cut goes through a plane of O₂, and leaves it partly filled, with O)", "on_the_relaxed_bare_face": "each element's outermost atom lies at a depth of 0.0 Å for O and 1.7 Å for Te", "hse06_gap_eV": 3.15, "r2scan_rvv10_gap_without_spin_orbit_coupling_eV": 2.13, "spin_orbit_coupling_included": true, "bare_ionisation_energy_eV": 11.16, "bare_electron_affinity_eV": 8.01}, "film": {"formula": "WSi2", "space_group": "I4/mmm", "lattice_lengths_A": [3.204, 3.204, 7.795], "face": "(001)", "cells_in_the_ending": 1, "outer_planes_before_relaxing": "Si, W at 1.3 Å, Si at 2.6 Å", "on_the_relaxed_bare_face": "each element's outermost atom lies at a depth of 0.0 Å for Si and 1.3 Å for W", "note": "The lattice lengths are the unstrained crystal's, and the bare levels the strained film's.", "bare_work_function_eV": 4.62}, "fit": "5 cells of WSi₂(001) on 2 of TeO₃(01-12), with [2-10] along [20-2-1], in 50.6 Å² and 141 atoms; the film is strained by +2.3% and −3.6% in the plane and +0.4% along its normal", "values": {"electron_barrier_eV": 0.06, "hole_barrier_eV": 3.09, "work_of_separation_J_per_m2": 5.89, "shortest_distance_across_A": 1.59, "interface_dipole_eV": -3.44}, "standard_errors": {"electron_barrier_eV": 0.2, "hole_barrier_eV": 0.2, "interface_dipole_eV": 0.2}, "definitions": {"electron_barrier_eV": "The substrate's conduction edge less the Fermi level.", "hole_barrier_eV": "The Fermi level less the substrate's valence edge.", "work_of_separation_J_per_m2": "The energy to part the interface into two relaxed slabs, with the film still strained.", "shortest_distance_across_A": "The shortest distance between an atom of the substrate and one of the film.", "interface_dipole_eV": "How far joining raises the film's levels against the substrate's, from where a common vacuum level puts them.", "standard_errors": "Rough allowances for tied endings, a field in a slab, charge in r²SCAN's bands or a semimetal's gap on the k-mesh. They aren't statistical, and leave out the method's own error."}, "search": ["the learned potential PET-MAD, with D3's dispersion, relaxed 32 placings, and has a work of separation of 5.80 J/m² for this one", "TeO₃ ends, before relaxing and in one cell of its face, in O, O₂ at 1.3 Å, Te₂ at 1.8 Å, O₂ at 2.3 Å (the cut goes through a plane of O₂, and leaves it partly filled, with O)", "WSi₂ ends, before relaxing and in one cell of its face, in Si, W at 1.3 Å, Si at 2.6 Å"], "other_endings": [], "bonding": "shortest distance across 1.59 Å (Si–O, the film's atom first); contacts within 1.17 times their covalent radii and 0.7 Å of both atoms' shortest: Si–O 13.8 per nm² at 1.59–1.83 Å, W–O 4.0 per nm² at 2.22–2.24 Å", "structure": {"cell_A": [[4.883, 5.181, 0.0], [-4.883, 5.181, 0.0], [0.0, 0.0, 48.0]], "symbols": "O O O Te Te O O O O O O Te Te O O O O O O Te Te O O O O O O Te Te O O O O O O Te Te O O O O O O Te Te O O O O O O Te Te O O O O O O Te Te O O O O O O Te Te O O O O O O Te Te O O O O O O Te Te O O O O O O Te Te O O O Si W Si Si W Si Si W Si Si W Si Si W Si Si W Si Si W Si Si W Si Si W Si Si W Si Si W Si Si W Si Si W Si Si W Si Si W Si", "substrate_atoms": 96, "positions_from_the_learned_potential_A": [[1.81, 4.13, 7.23], [4.14, 5.04, 8.5], [-1.41, 7.6, 8.4], [2.45, 4.05, 8.9], [-0.01, 1.45, 9.25], [0.91, 3.06, 9.63], [-3.23, 5.75, 9.54], [-0.8, 6.47, 10.94], [3.14, 3.9, 10.77], [1.57, 2.1, 12.11], [0.86, 4.71, 12.1], [0.0, 1.15, 12.68], [2.44, 3.75, 12.61], [-1.56, 5.37, 13.16], [-0.88, 7.96, 13.16], [1.76, 3.6, 14.44], [0.69, 1.01, 14.44], [4.01, 4.43, 15.71], [-1.56, 7.02, 15.71], [2.44, 3.46, 16.21], [0.0, 0.87, 16.21], [0.88, 2.49, 16.71], [1.56, 5.08, 16.71], [-0.69, 5.9, 17.98], [-1.76, 8.5, 17.98], [-3.32, 6.73, 19.26], [0.88, 4.14, 19.26], [-0.0, 0.58, 19.76], [2.44, 3.17, 19.76], [3.32, 4.79, 20.26], [-0.88, 7.38, 20.26], [1.76, 3.02, 21.53], [-4.2, 5.62, 21.53], [-0.88, 9.03, 22.81], [-1.56, 6.44, 22.81], [2.44, 2.88, 23.33], [0.01, 0.3, 23.28], [0.86, 1.92, 23.86], [1.58, 4.51, 23.88], [-0.54, 5.42, 25.19], [-1.89, 7.92, 25.26], [-3.32, 5.85, 26.28], [0.63, 3.49, 26.44], [-0.09, 10.16, 26.82], [2.13, 2.37, 26.97], [-0.92, 8.81, 28.69], [1.55, 7.51, 28.68], [-1.35, 1.97, 30.32], [-3.07, 4.13, 7.23], [-0.75, 5.04, 8.5], [-1.41, 2.42, 8.4], [-2.43, 4.05, 8.9], [-0.01, 6.63, 9.25], [0.91, 8.24, 9.63], [1.65, 5.75, 9.54], [-0.8, 1.29, 10.94], [-1.75, 3.9, 10.77], [1.57, 7.28, 12.11], [-4.03, 4.71, 12.1], [0.0, 6.33, 12.68], [-2.44, 3.75, 12.61], [3.32, 5.37, 13.16], [-0.88, 2.78, 13.16], [-3.13, 3.6, 14.44], [0.69, 6.19, 14.44], [-0.88, 4.43, 15.71], [-1.56, 1.84, 15.71], [-2.44, 3.46, 16.21], [-0.0, 6.05, 16.21], [0.88, 7.67, 16.71], [-3.32, 5.08, 16.71], [4.2, 5.9, 17.98], [-1.76, 3.31, 17.98], [1.56, 6.73, 19.26], [0.88, 9.32, 19.26], [0.0, 5.76, 19.76], [-2.44, 3.17, 19.76], [-1.56, 4.79, 20.26], [-0.88, 2.2, 20.26], [1.76, 8.21, 21.53], [0.69, 5.62, 21.53], [-0.88, 3.85, 22.81], [3.32, 6.44, 22.81], [-2.45, 2.89, 23.29], [0.01, 5.47, 23.33], [0.88, 7.11, 23.86], [-3.31, 4.52, 23.85], [4.15, 5.29, 25.05], [-1.75, 2.78, 25.07], [2.04, 6.03, 26.56], [0.77, 8.49, 26.38], [0.27, 5.32, 27.01], [-2.36, 2.7, 26.9], [1.15, 4.53, 28.74], [0.45, 1.55, 28.51], [-1.83, 5.33, 28.68], [2.04, 7.67, 40.77], [-3.82, 4.56, 39.47], [2.04, 7.67, 38.22], [-3.82, 4.56, 36.91], [2.04, 7.67, 35.62], [-3.82, 4.56, 34.3], [2.01, 7.68, 32.98], [-3.83, 4.57, 31.71], [1.79, 7.72, 30.23], [0.09, 1.45, 40.77], [-0.89, 3.52, 39.47], [0.09, 1.45, 38.22], [-0.89, 3.52, 36.91], [0.08, 1.45, 35.62], [-0.89, 3.53, 34.31], [0.12, 1.44, 32.98], [-0.88, 3.54, 31.79], [0.38, 1.45, 30.1], [1.07, 4.56, 40.77], [0.09, 6.63, 39.47], [1.06, 4.56, 38.22], [0.09, 6.63, 36.91], [1.06, 4.56, 35.62], [0.08, 6.63, 34.3], [1.07, 4.56, 33.0], [0.07, 6.62, 31.75], [1.07, 4.57, 30.34], [-0.89, 8.7, 40.77], [3.02, 5.59, 39.47], [-0.89, 8.7, 38.22], [3.02, 5.6, 36.91], [-0.89, 8.71, 35.62], [3.02, 5.59, 34.31], [-0.89, 8.71, 32.97], [3.01, 5.58, 31.79], [-0.93, 8.76, 30.27], [-1.86, 5.59, 40.77], [2.04, 2.49, 39.47], [-1.86, 5.59, 38.22], [2.04, 2.49, 36.91], [-1.87, 5.6, 35.62], [2.04, 2.49, 34.3], [-1.88, 5.59, 32.97], [2.05, 2.48, 31.72], [-1.81, 5.51, 30.25]], "relaxed_positions_A": [[1.81, 4.13, 7.23], [4.14, 5.04, 8.5], [-1.41, 7.6, 8.4], [2.45, 4.05, 8.9], [-0.01, 1.45, 9.25], [0.91, 3.06, 9.63], [-3.23, 5.75, 9.54], [-0.8, 6.47, 10.94], [3.14, 3.9, 10.77], [1.57, 2.1, 12.11], [0.86, 4.71, 12.1], [0.0, 1.15, 12.68], [2.44, 3.75, 12.61], [-1.56, 5.37, 13.16], [-0.88, 7.96, 13.16], [1.76, 3.6, 14.44], [0.69, 1.01, 14.44], [4.01, 4.43, 15.71], [-1.56, 7.02, 15.71], [2.44, 3.46, 16.21], [0.0, 0.87, 16.21], [0.88, 2.49, 16.71], [1.56, 5.08, 16.71], [-0.69, 5.9, 17.98], [-1.76, 8.5, 17.98], [-3.32, 6.73, 19.26], [0.88, 4.14, 19.26], [0.0, 0.58, 19.76], [2.44, 3.17, 19.76], [3.32, 4.79, 20.26], [-0.88, 7.38, 20.26], [1.76, 3.02, 21.53], [-4.2, 5.62, 21.53], [-0.88, 9.03, 22.81], [-1.56, 6.44, 22.81], [2.45, 2.88, 23.34], [-0.0, 0.29, 23.29], [0.86, 1.91, 23.83], [1.58, 4.5, 23.83], [-0.53, 5.41, 25.16], [-1.91, 7.92, 25.23], [-3.31, 5.83, 26.29], [0.66, 3.45, 26.44], [-0.12, 10.21, 26.83], [2.14, 2.33, 26.98], [-0.86, 9.0, 28.68], [1.54, 7.51, 28.69], [-1.27, 2.04, 30.26], [-3.07, 4.13, 7.23], [-0.75, 5.04, 8.5], [-1.41, 2.42, 8.4], [-2.43, 4.05, 8.9], [-0.01, 6.63, 9.25], [0.91, 8.24, 9.63], [1.65, 5.75, 9.54], [-0.8, 1.29, 10.94], [-1.75, 3.9, 10.77], [1.57, 7.28, 12.11], [-4.03, 4.71, 12.1], [0.0, 6.33, 12.68], [-2.44, 3.75, 12.61], [3.32, 5.37, 13.16], [-0.88, 2.78, 13.16], [-3.13, 3.6, 14.44], [0.69, 6.19, 14.44], [-0.88, 4.43, 15.71], [-1.56, 1.84, 15.71], [-2.44, 3.46, 16.21], [0.0, 6.05, 16.21], [0.88, 7.67, 16.71], [-3.32, 5.08, 16.71], [4.2, 5.9, 17.98], [-1.76, 3.31, 17.98], [1.56, 6.73, 19.26], [0.88, 9.32, 19.26], [0.0, 5.76, 19.76], [-2.44, 3.17, 19.76], [-1.56, 4.79, 20.26], [-0.88, 2.2, 20.26], [1.76, 8.21, 21.53], [0.69, 5.62, 21.53], [-0.88, 3.85, 22.81], [3.32, 6.44, 22.81], [-2.44, 2.88, 23.3], [0.0, 5.47, 23.33], [0.89, 7.1, 23.82], [-3.33, 4.5, 23.81], [4.16, 5.3, 25.03], [-1.79, 2.8, 25.07], [1.98, 6.04, 26.53], [0.71, 8.51, 26.41], [0.26, 5.26, 27.02], [-2.43, 2.7, 26.9], [1.17, 4.55, 28.73], [0.55, 1.57, 28.46], [-1.75, 5.43, 28.69], [2.1, 7.73, 40.73], [-3.76, 4.62, 39.43], [2.1, 7.72, 38.18], [-3.76, 4.62, 36.87], [2.1, 7.73, 35.57], [-3.77, 4.62, 34.27], [2.06, 7.73, 32.94], [-3.78, 4.62, 31.63], [1.89, 7.8, 30.23], [0.15, 1.51, 40.73], [-0.83, 3.58, 39.43], [0.15, 1.51, 38.18], [-0.83, 3.58, 36.87], [0.14, 1.51, 35.57], [-0.83, 3.59, 34.29], [0.18, 1.51, 32.93], [-0.81, 3.6, 31.77], [0.45, 1.45, 30.07], [1.13, 4.62, 40.73], [0.15, 6.69, 39.43], [1.12, 4.61, 38.18], [0.14, 6.69, 36.87], [1.12, 4.62, 35.57], [0.14, 6.69, 34.27], [1.12, 4.62, 32.97], [0.12, 6.69, 31.69], [1.14, 4.58, 30.35], [-0.83, 8.76, 40.73], [3.08, 5.65, 39.43], [-0.83, 8.76, 38.18], [3.07, 5.65, 36.87], [-0.83, 8.76, 35.57], [3.07, 5.65, 34.29], [-0.84, 8.79, 32.93], [3.06, 5.65, 31.77], [-0.83, 8.87, 30.27], [-1.8, 5.65, 40.73], [2.1, 2.54, 39.43], [-1.81, 5.65, 38.18], [2.1, 2.55, 36.87], [-1.81, 5.66, 35.57], [2.1, 2.54, 34.27], [-1.83, 5.62, 32.93], [2.12, 2.54, 31.64], [-1.83, 5.56, 30.28]], "largest_force_eV_per_A": 0.117}, "notes_on_the_results": {"warnings": ["Alone, the slab of TeO₃ has states deep in its gap, as a face that isn't fully reconstructed does. Its bare levels, the dipole and the work may therefore be far from a real surface's, and so may the line-up where the crystals hardly bond.", "The Fermi level has reached r²SCAN's own conduction band, whose carriers hold it back, so the barriers are less sure. The edges are read just behind the relaxed atoms.", "The joined cell has rearranged, moving an atom of O in TeO₃ by 4.0 Å, and another search could end elsewhere.", "The crystals have begun to react or mix, and the values include that. These atoms have lost at least half of their shortest bonds to their own crystal, and are bonded to the other: 5 O of TeO₃ (from Te to Si)."]}, "run_times": ["structure search with the learned potential PET-MAD and D3 (141 atoms): 455 s on 16 vCPUs (AMD EPYC).", "r²SCAN+rVV10 potentials and edges of a bulk crystal in our DFT code (8 atoms): 7 s on 16 vCPUs (Intel Xeon).", "HSE06 band edges of a bulk crystal in our DFT code (8 atoms): 11 s on 16 vCPUs (AMD EPYC).", "r²SCAN+rVV10 relaxation of a slab in our DFT code, 3 runs (45 to 141 atoms): 34 to 493 s each on 16 vCPUs (AMD EPYC).", "r²SCAN+rVV10 single point of a slab in our DFT code, 3 runs (45 to 141 atoms): 55 to 469 s each on 16 vCPUs (AMD EPYC)."]}